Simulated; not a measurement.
{"formula": "La3SnS2", "space_group": "Immm", "property": "Bader charges", "method": {"name": "r²SCAN+rVV10, with Bader's analysis of the density", "program": "our DFT code", "known_error": "In our tests on over 100 crystals, our DFT code's and VASP's mean charges of an element differed by 0.01 e in the median, and by about 0.3 e at most, in perchlorates, where our DFT code's match a calculation with all the electrons."}, "notes": ["A Bader charge is not an oxidation state: in a salt it's usually smaller, and in an alloy it also counts how the atoms share the space.", "Our own script averages the atoms' charges, and gives any maximum of the density on a bond between two like atoms of a non-metal or metalloid to those atoms.", "Electrons between the atoms, as in an electride, count as an atom's unless the density has a maximum there.", "The values leave out spin–orbit coupling."], "structure": {"cell": {"a": 4.352, "b": 6.139, "c": 12.887}, "sites": [["La", "2a", 0, 0, 0], ["La", "4i", 0, 0, 0.3221], ["Sn", "2d", 0.5, 0, 0.5], ["S", "4j", 0.5, 0, 0.1635]], "relaxed_in": "r²SCAN+rVV10", "starting_structure": "a guess, made by putting other elements into a known structure and scaling its cell"}, "values": {"mean_charges_e": {"La": 1.57, "Sn": -1.73, "S": -1.49}, "mean_basin_volumes_Å3": {"La": 23.7, "Sn": 41.0, "S": 30.0}}, "ground_state": {"method": "r²SCAN+rVV10", "program": "our DFT code", "energy_above_hull_meV_per_atom": 46, "magnetic_order": "none"}, "run_times": {"this_property": ["Our DFT code, r²SCAN+rVV10 single point with Bader charges (6 atoms, 540 k-points): 21 s on 4 vCPUs (AMD EPYC)."]}}